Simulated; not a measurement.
{"property": "binding of a point defect to a dislocation", "host": "Rh", "host_structure": "fcc", "dislocation": "1/2⟨110⟩ edge dislocation", "burgers_vector": "1/2⟨110⟩, 2.67 Å long", "line": "⟨112⟩", "glide_plane": "{111}", "defect": "Ta in place of Rh", "series": ["Substitutes for Rh, and its vacancy, at the 1/2⟨110⟩ edge dislocation in Rh, by defect", "Ta in place of Rh at the dislocations of Rh, by dislocation", "Substitutional Ta at the 1/2⟨110⟩ edge dislocation in fcc elements, by host"], "definition": "The defect's energy in the perfect crystal less that at its best place found at the core, each over the same cell without it, so that a positive value means attraction. The defect is defined by the atoms added and removed, and may take any shape.", "cell": "A periodic cell of 744 atoms, 9.3 Å long along the line, has two straight dislocations of opposite sign. Each lies 24 Å from the nearest other, and the cell was strained to cancel its mean normal stresses across the line, which leaves shear stresses of up to 1.4 GPa. Like dislocations repeat every 42 Å on a glide plane, which makes a split or spread core narrower than a lone one. One dislocation takes the defect.", "method": "Plane-wave PAW DFT in our DFT code, at 0 K, with no vibrations or spin–orbit coupling. Every run has a cutoff of 330 eV (the middle of its fade, and below the program's default for many elements), with our DFT code's larger frozen core for Rh, and Gaussian smearing of 0.25 eV. PBEsol relaxed the structures, at its own lattice. The values in r²SCAN and RPBE are single points on those, scaled to each one's own volume. Each supercell's energy follows our DFT code's search for lower electronic states, magnetic ones included. The reference is a perfect supercell of 288 atoms with the same length along the line. Forces are under 0.02 eV/Å, with the atoms over 11 Å across the line from the defect held, on a 1×1×2 k-mesh that is shifted by a quarter step. Half-shifted meshes of 2×3×7 and 3×3×7 in the two cells, run from the same moments with no new search, change PBEsol's binding by -0.04 eV, which is added to each method's value. They also decide between places within 0.08 eV.", "search": "At the core the learned potential PET-MAD made 47 relaxations, from unlike sites and from random leaps. DFT relaxed 5 structures: the lowest of those and some sites picked for their strain or bonding. The perfect crystal was searched likewise, with 1 in DFT.", "known_errors": "This kind of calculation narrowly missed its check against measurements. r²SCAN gave 9 of 13 bindings within a factor of 1.5 (median error 18%), while H in Al, N in Fe, O in Ta and Ag in Al were 36 to 70% too weak. Differences between like cases had 13 of 16 signs right, but a median error of 53%, where 50% was allowed. That covers only the hosts Al, Fe, Ni, Cu, Ag, Ta and W. In a test with embedded-atom potentials, this cell bound a vacancy 16% more strongly in Al and 26% more strongly in Cu than a cell over twice as wide. In 5 DFT repeats, a line at least half as long again changed the binding by 0.015 eV (3%) on average. In 11 random cases, a search twice as wide and from another seed changed none by over 0.03 eV (3%). On nine bindings in Al, Cu, Mo and W, eight of them in smaller cells, r²SCAN in VASP differed by 0.012 eV (2%) on average, and by at most 0.035 eV (9%). On 27 in Al, Nb and Ta it differed by 0.029 eV (4%) on average, and most for Fe, whose moments differed too: by 0.12 eV (14%) in Ta, and by 0.23 eV in Nb, where our DFT code found no binding. In 58 tests of r²SCAN, PBEsol and RPBE on small cells, these settings gave forces within 0.5% of those at 600 eV with the default cores.", "binding_energy_eV": {"PBEsol": 0.48, "r²SCAN": 0.46, "RPBE": 0.39}, "agreement": "All find attraction. They span 0.09 eV, or 20% of their mean size.", "by_place": {"about": "PBEsol's binding at each unlike place that it relaxed, on the relaxations' mesh, plus the finer meshes' change of the best place's binding. So the other rows can be 0.1 eV off.", "columns": ["x from the core's middle (Å)", "y", "the clean site's volume (% over the crystal's)", "nearest atoms", "binding (eV)"], "rows": [[-2.7, 3.4, 4.8, "12 Rh at 2.63–2.86 Å", 0.48], [-4.1, 1.3, 7.6, "13 Rh at 2.60–3.18 Å", 0.35], [18.4, -0.3, 0.0, "12 Rh at 2.67–2.69 Å", 0.01, "between the dislocations"], [-3.7, -3.1, -3.2, "12 Rh at 2.58–2.71 Å", -0.13], [-4.9, -0.8, -2.3, "11 Rh at 2.55–2.74 Å", -0.25]]}, "structures_in_PBEsol": {"about": "Of the main states. Atoms are given in Å from the guest, with z along the line, and at the core y normal to {111}. The crystal's nearest neighbours are 2.67 Å apart. A Löwdin charge depends on its basis, and suits only a comparison of the two places.", "clean_core": {"atoms_unlike_the_crystal's_by_common_neighbour_analysis_in_4.63_ang_of_line": {"hcp": 10, "other": 8}}, "at_the_core": {"ang_from_the_core's_middle": 4.3, "side": "away from the extra half-plane (stretched)", "clean_site's_Voronoi_volume_percent_over_the_crystal's": 4.8, "nearest_atoms": "12 Rh at 2.63–2.86 Å", "ang_off_its_site": 0.05, "host_atoms_that_moved_over_0.3_bonds": 0, "Lowdin_charge_e": 0.26, "moment_added_to_the_cell_muB": 0.0, "atoms": ["Ta 0.00 0.00 0.00", "Rh 1.48 -2.10 -0.58", "Rh -1.51 -2.06 -0.69", "Rh -1.43 0.07 2.28", "Rh -1.34 2.24 0.68", "Rh 1.43 0.03 -2.29", "Rh 0.03 -2.09 1.73", "Rh 1.46 2.19 0.71", "Rh 0.06 2.21 -1.62", "Rh 1.43 0.04 2.34", "Rh -1.42 0.07 -2.34", "Rh -2.84 0.13 -0.05", "Rh 2.86 0.04 0.03", "Rh 0.01 -2.08 -2.92", "Rh 0.05 2.20 3.02", "Rh -2.94 -2.00 1.56", "Rh -2.73 2.29 -1.64", "Rh 2.87 2.18 -1.60", "Rh 2.86 -2.09 1.75"]}, "in_the_perfect_crystal": {"nearest_atoms": "12 Rh at 2.68 Å", "ang_off_its_site": 0.0, "host_atoms_that_moved_over_0.3_bonds": 0, "Lowdin_charge_e": 0.23, "moment_added_to_the_cell_muB": 0.0, "atoms": ["Ta 0.00 0.00 0.00", "Rh 1.34 0.00 2.32", "Rh -1.34 0.00 -2.32", "Rh 1.34 0.00 -2.32", "Rh -1.34 0.00 2.32", "Rh 0.00 -2.19 1.55", "Rh 2.68 0.00 0.00", "Rh 0.00 2.19 -1.55", "Rh -2.68 0.00 0.00", "Rh 1.34 2.19 0.77", "Rh -1.34 -2.19 -0.77", "Rh 1.34 -2.19 -0.77", "Rh -1.34 2.19 0.77", "Rh 2.67 -2.18 1.54", "Rh 0.00 -2.18 -3.09", "Rh -2.67 2.18 -1.54", "Rh 0.00 2.18 3.09", "Rh -2.67 -2.18 1.54", "Rh 2.67 2.18 -1.54"]}}, "run_times": ["PBEsol relaxation of the host alone in the dipole's cell, with a search for lower electronic states, in our DFT code (744 atoms): 226 s on one H200.", "a search of a defect's sites and shapes, with the learned potential PET-MAD, 2 runs (288 to 744 atoms): 147 to 303 s each on 16 vCPUs (AMD EPYC).", "PBEsol relaxation of the defect in the dipole's cell, with a search for lower electronic states, in our DFT code, 3 runs (744 atoms): 225 to 228 s each on one H100.", "PBEsol relaxation of the defect in the dipole's cell, with a search for lower electronic states, in our DFT code, 2 runs (744 atoms): 208 to 212 s each on one H200.", "PBEsol single point of the host alone in the dipole's cell, on a finer mesh, in our DFT code (744 atoms): 194 s on one H200.", "PBEsol single point of the defect in the dipole's cell, on a finer mesh, in our DFT code (744 atoms): 186 s on one H200.", "r²SCAN single point of the defect in the dipole's cell, with a search for lower electronic states, in our DFT code (744 atoms): 390 s on one H100.", "r²SCAN single point of the host alone in the dipole's cell, with a search for lower electronic states, in our DFT code (744 atoms): 344 s on one H200.", "RPBE single point of the defect in the dipole's cell, with a search for lower electronic states, in our DFT code (744 atoms): 227 s on one H200.", "RPBE single point of the host alone in the dipole's cell, with a search for lower electronic states, in our DFT code (744 atoms): 210 s on one H200.", "PBEsol relaxation of the host alone in the perfect supercell, with a search for lower electronic states, in our DFT code (288 atoms): 783 s on 16 vCPUs (AMD EPYC).", "PBEsol relaxation of the defect in the perfect supercell, with a search for lower electronic states, in our DFT code (288 atoms): 1,335 s on 16 vCPUs (AMD EPYC).", "PBEsol single point of the host alone in the perfect supercell, on a finer mesh, in our DFT code (288 atoms): 35 s on one H200.", "PBEsol single point of the defect in the perfect supercell, on a finer mesh, in our DFT code (288 atoms): 32 s on one H100.", "r²SCAN single point of the defect in the perfect supercell, with a search for lower electronic states, in our DFT code (288 atoms): 2,127 s on 16 vCPUs (AMD EPYC).", "r²SCAN single point of the host alone in the perfect supercell, with a search for lower electronic states, in our DFT code (288 atoms): 1,391 s on 16 vCPUs (AMD EPYC).", "RPBE single point of the defect in the perfect supercell, with a search for lower electronic states, in our DFT code (288 atoms): 1,369 s on 16 vCPUs (AMD EPYC).", "RPBE single point of the host alone in the perfect supercell, with a search for lower electronic states, in our DFT code (288 atoms): 789 s on 16 vCPUs (AMD EPYC)."]}